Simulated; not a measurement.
{"material": "P-43m Cu₃TaTe₄(100) on C2/m Ga₂O₃(100)", "family": "junctions of semiconductors and insulators", "design": {"substrate": "Ga2O3", "film": "Cu3TaTe4", "fit": 1}, "method": "One abrupt interface between two stoichiometric slabs in vacuum, at 0 K, with the film strained to the substrate. Indices are on the axes of each space group's standard setting. Each crystal was relaxed beforehand in r²SCAN+rVV10 in VASP. The learned potential PET-MAD ranked its faces and endings, and with D3 chose the arrangement, and but for magnetic metals and some other magnets set the film's thinning and inner displacements and each slab's far face, which DFT holds as they are. r²SCAN+rVV10 in our DFT code (PAW, 480 eV, dipole correction) relaxed up to 6 Å on each side of the interface, and the same atoms of each slab alone, for up to three pairs of endings. The values are those of the pair with the highest work of separation less the cost of its two cuts, which is the potential's less what the bare slabs gain in DFT. That pair's bare film is then compared, by its shape, with a table, made once beforehand, of the substrates that this library's calculations relaxed for the same cut of its face. Here the most like of them lies clearly above the lowest in a cell that tiles this one, of those with no more paired anions. So the film is also started from that lowest slab, strained to fit, and relaxed and run in the same way as the search's. It ends 0.17 J/m² lower, so the work of separation, the film's bare levels and the dipole are that film's. The field that carries the film's band edges to the interface in the joined cell is still fitted with the search's own film. Band edges are those of the unstrained bulk crystals in HSE06, plus any spin–orbit shift, lined up by the atoms' potentials in each slab's middle, and followed to the interface along any field there. The spin–orbit shifts of Ga₂O₃ and Cu₃TaTe₄ are from r²SCAN in VASP.", "check_against_measurements": {"summary": "The valence offsets were compared with published measurements on 103 pairs, whatever face was measured, and the conduction offsets on 40, many of them derived from measured gaps. They were 0.91 and 0.93 eV off (root mean square). Half of the valence offsets were within 0.38 eV, but 19 missed by over 1 eV, and the worst by 3.9 eV. Sorted afterwards, those with a face that is said to be made neutral by a partly filled plane, or with a warning of a field, did no better than predicting no change, and those with a gap of over 6 eV were about 1.2 eV off. The work and the dipole are unchecked. About a fifth of the library was added after this comparison: most of its magnets, ordered alloys and semimetals, every crystal of over 24 atoms, and those with Pr, Nd or a noble gas.", "properties": {"valence offset": {"bar": "missed, with a mean error in a change of 0.92 eV, against a bar of 0.35 and 1.76 for predicting no change", "least_change_taken_as_resolved": "0.95 eV"}, "conduction offset": {"bar": "missed, with a mean error in a change of 0.70 eV, against a bar of 0.35 and 1.42 for predicting no change", "least_change_taken_as_resolved": "0.95 eV"}}}, "known_limit": "Our DFT code often warns that a k-mesh, which is shifted off Γ, lacks the crystal's symmetry. For 107 bulk crystals with that warning, the HSE06 gaps were within 0.1 eV of VASP's. Its effect on the slabs is untested.", "warnings": ["Nothing tests how far the two crystals would react in time, or whether this interface could be grown. Other faces, endings or oxygen contents can give very different values."], "caution": "Some of these results are doubtful; see the notes after them.", "substrate": {"formula": "Ga2O3", "space_group": "C2/m", "lattice_lengths_A": [12.235, 3.04, 5.807], "face": "(100)", "cells_in_the_ending": 1, "outer_planes_before_relaxing": "GaO₂, Ga at 1.0 Å, O₂ at 2.1 Å", "on_the_relaxed_bare_face": "each element's outermost atom lies at a depth of 0.0 Å for O and 0.3 Å for Ga", "hse06_gap_eV": 4.17, "r2scan_rvv10_gap_without_spin_orbit_coupling_eV": 2.97, "spin_orbit_coupling_included": true, "bare_ionisation_energy_eV": 8.13, "bare_electron_affinity_eV": 3.97}, "film": {"formula": "Cu3TaTe4", "space_group": "P-43m", "lattice_lengths_A": [5.907, 5.907, 5.907], "face": "(100)", "cells_in_the_ending": 2, "outer_planes_before_relaxing": "Cu, Te₄ at 1.4 Å, Cu₄Ta₂ at 3.0 Å", "on_the_relaxed_bare_face": "each element's outermost atom lies at a depth of 0.0 Å for Te, 1.5 Å for Cu and 1.7 Å for Ta", "note": "The lattice lengths are the unstrained crystal's, and the bare levels the strained film's.", "hse06_gap_eV": 1.63, "r2scan_rvv10_gap_without_spin_orbit_coupling_eV": 1.26, "spin_orbit_coupling_included": true, "bare_ionisation_energy_eV": 5.44, "bare_electron_affinity_eV": 3.81}, "fit": "2 cells of Cu₃TaTe₄(100) on 4 of Ga₂O₃(100), with [010] along [010], in 70.6 Å² and 224 atoms; the film is strained by +2.9% and −1.7% in the plane and −0.3% along its normal", "values": {"valence_offset_eV": 3.15, "conduction_offset_eV": 0.61, "work_of_separation_J_per_m2": 0.43, "shortest_distance_across_A": 1.95, "interface_dipole_eV": null, "alignment": "staggered (type II), with the lower conduction edge in Ga₂O₃ and the higher valence edge in Cu₃TaTe₄"}, "standard_errors": {}, "definitions": {"valence_offset_eV": "The film's valence edge less the substrate's.", "conduction_offset_eV": "The film's conduction edge less the substrate's.", "work_of_separation_J_per_m2": "The energy to part the interface into two relaxed slabs, with the film still strained.", "shortest_distance_across_A": "The shortest distance between an atom of the substrate and one of the film.", "interface_dipole_eV": "How far joining raises the film's levels against the substrate's, from where a common vacuum level puts them."}, "search": ["the learned potential PET-MAD, with D3's dispersion, relaxed 32 placings, and has a work of separation of 0.67 J/m² for this one, against its own bare slabs", "Ga₂O₃ ends, before relaxing and in one cell of its face, in GaO₂, Ga at 1.0 Å, O₂ at 2.1 Å", "Cu₃TaTe₄(100) is made neutral by a partly filled outer plane, and ends, before relaxing and in 2 cells of its face, in Cu, Te₄ at 1.4 Å, Cu₄Ta₂ at 3.0 Å"], "other_endings": [], "bonding": "shortest distance across 1.95 Å (Cu–O, the film's atom first); contacts within 1.17 times their covalent radii and 0.7 Å of both atoms' shortest: Cu–O 1.4 per nm² at 1.95 Å", "structure": {"cell_A": [[6.079, 0.0, 0.0], [0.0, 11.614, 0.0], [0.0, 0.0, 60.48]], "symbols": "O O Ga Ga O O Ga Ga O O O O Ga Ga O O Ga Ga O O O O Ga Ga O O Ga Ga O O O O Ga Ga O O Ga Ga O O O O Ga Ga O O Ga Ga O O O O Ga Ga O O Ga Ga O O O O Ga Ga O O Ga Ga O O O O Ga Ga O O Ga Ga O O O O Ga Ga O O Ga Ga O O O O Ga Ga O O Ga Ga O O O O Ga Ga O O Ga Ga O O O O Ga Ga O O Ga Ga O O O O Ga Ga O O Ga Ga O O O O Ga Ga O O Ga Ga O O O O Ga Ga O O Ga Ga O O O O Ga Ga O O Ga Ga O O Cu Te Te Te Te Cu Cu Ta Cu Cu Ta Te Te Te Te Cu Cu Te Te Te Te Cu Cu Ta Cu Cu Ta Te Te Te Te Cu Cu Te Te Te Te Cu Cu Ta Cu Cu Ta Te Te Te Te Cu Cu Te Te Te Te Cu Cu Ta Cu Cu Ta Te Te Te Te Cu", "substrate_atoms": 160, "positions_from_the_learned_potential_A": [[1.52, 1.22, 6.91], [1.52, 4.52, 6.93], [6.08, 5.78, 7.19], [1.52, 2.87, 7.79], [6.08, 2.85, 8.85], [6.08, 11.61, 9.08], [1.52, 5.77, 10.09], [3.04, 2.96, 10.8], [1.52, 4.15, 10.93], [1.52, 1.57, 11.0], [0.0, 2.75, 12.82], [3.04, 0.14, 12.91], [1.52, 1.35, 12.99], [0.0, 4.34, 13.8], [1.52, 4.3, 14.84], [1.52, 1.48, 14.92], [0.0, 1.44, 15.96], [1.52, 4.43, 16.77], [0.0, 5.64, 16.85], [0.0, 3.03, 16.93], [1.52, 4.21, 18.76], [1.52, 1.6, 18.85], [0.0, 2.81, 18.93], [1.52, 5.8, 19.74], [0.0, 5.76, 20.78], [0.0, 2.94, 20.86], [1.52, 2.9, 21.9], [3.04, 0.08, 22.71], [1.52, 1.29, 22.79], [1.52, 4.49, 22.88], [6.08, 5.67, 24.71], [3.04, 3.09, 24.78], [1.52, 4.29, 24.87], [0.0, 1.47, 25.59], [1.52, 1.45, 26.62], [1.51, 4.37, 26.84], [0.01, 4.37, 27.91], [1.49, 1.41, 28.49], [0.01, 2.7, 28.78], [0.0, 0.17, 28.79], [1.52, 7.03, 6.91], [1.52, 10.33, 6.93], [6.08, 11.58, 7.19], [1.52, 8.67, 7.79], [6.08, 8.66, 8.85], [6.08, 5.8, 9.08], [1.52, 11.58, 10.09], [3.04, 8.76, 10.8], [1.52, 9.96, 10.93], [1.52, 7.38, 11.0], [0.0, 8.56, 12.82], [3.04, 5.95, 12.91], [1.52, 7.16, 12.99], [0.0, 10.15, 13.8], [1.52, 10.11, 14.84], [1.52, 7.29, 14.92], [0.0, 7.25, 15.96], [1.52, 10.24, 16.77], [0.0, 11.45, 16.85], [0.0, 8.84, 16.93], [1.52, 10.01, 18.76], [1.52, 7.41, 18.85], [0.0, 8.62, 18.93], [1.52, 11.61, 19.74], [0.0, 11.56, 20.78], [0.0, 8.75, 20.86], [1.52, 8.71, 21.9], [3.04, 5.89, 22.71], [1.52, 7.1, 22.79], [1.52, 10.3, 22.88], [6.08, 11.47, 24.71], [3.04, 8.89, 24.79], [1.52, 10.08, 24.88], [6.07, 7.27, 25.63], [1.52, 7.23, 26.64], [1.52, 10.2, 26.85], [6.08, 10.14, 27.88], [1.52, 7.27, 28.52], [0.01, 8.52, 28.79], [0.01, 6.0, 28.81], [4.56, 1.22, 6.91], [4.56, 4.52, 6.93], [3.04, 5.78, 7.19], [4.56, 2.87, 7.79], [3.04, 2.85, 8.85], [3.04, 11.61, 9.08], [4.56, 5.77, 10.09], [6.08, 2.96, 10.8], [4.56, 4.15, 10.93], [4.56, 1.57, 11.0], [3.04, 2.75, 12.82], [6.08, 0.14, 12.91], [4.56, 1.35, 12.99], [3.04, 4.34, 13.8], [4.56, 4.3, 14.84], [4.56, 1.48, 14.92], [3.04, 1.44, 15.96], [4.56, 4.43, 16.77], [3.04, 5.64, 16.85], [3.04, 3.03, 16.93], [4.56, 4.21, 18.76], [4.56, 1.6, 18.85], [3.04, 2.81, 18.93], [4.56, 5.8, 19.74], [3.04, 5.76, 20.78], [3.04, 2.94, 20.86], [4.56, 2.9, 21.9], [6.08, 0.08, 22.71], [4.56, 1.29, 22.79], [4.56, 4.49, 22.88], [3.04, 5.67, 24.72], [0.0, 3.09, 24.77], [4.56, 4.29, 24.87], [3.05, 1.47, 25.59], [4.56, 1.45, 26.63], [4.57, 4.37, 26.85], [3.04, 4.44, 27.84], [4.59, 1.42, 28.51], [3.04, 2.76, 28.77], [3.04, 0.23, 28.78], [4.56, 7.03, 6.91], [4.56, 10.33, 6.93], [3.04, 11.58, 7.19], [4.56, 8.67, 7.79], [3.04, 8.66, 8.85], [3.04, 5.8, 9.08], [4.56, 11.58, 10.09], [6.08, 8.76, 10.8], [4.56, 9.96, 10.93], [4.56, 7.38, 11.0], [3.04, 8.56, 12.82], [6.08, 5.95, 12.91], [4.56, 7.16, 12.99], [3.04, 10.15, 13.8], [4.56, 10.11, 14.84], [4.56, 7.29, 14.92], [3.04, 7.25, 15.96], [4.56, 10.24, 16.77], [3.04, 11.45, 16.85], [3.04, 8.84, 16.93], [4.56, 10.01, 18.76], [4.56, 7.41, 18.85], [3.04, 8.62, 18.93], [4.56, 11.61, 19.74], [3.04, 11.56, 20.78], [3.04, 8.75, 20.86], [4.56, 8.71, 21.9], [6.08, 5.89, 22.71], [4.56, 7.1, 22.79], [4.56, 10.3, 22.88], [3.04, 11.47, 24.71], [6.08, 8.89, 24.8], [4.56, 10.09, 24.88], [3.05, 7.28, 25.62], [4.56, 7.23, 26.67], [4.55, 10.2, 26.85], [3.03, 10.17, 27.9], [4.56, 7.27, 28.58], [3.03, 8.53, 28.77], [3.03, 6.01, 28.82], [3.05, 8.78, 53.57], [4.66, 10.33, 52.5], [1.45, 7.22, 52.5], [4.61, 4.44, 52.53], [1.51, 1.5, 52.54], [3.0, 0.08, 50.99], [0.02, 8.77, 50.98], [3.05, 8.78, 50.95], [3.1, 5.86, 50.99], [0.02, 2.96, 50.99], [3.06, 2.97, 51.02], [4.63, 7.27, 49.45], [1.48, 10.28, 49.45], [4.61, 1.45, 49.47], [1.5, 4.48, 49.46], [3.06, 8.78, 48.04], [3.06, 2.97, 48.04], [4.62, 10.28, 46.62], [1.49, 7.27, 46.62], [4.62, 4.47, 46.62], [1.49, 1.47, 46.62], [3.05, 0.07, 45.1], [0.02, 8.77, 45.1], [3.06, 8.78, 45.1], [3.05, 5.87, 45.1], [0.02, 2.97, 45.1], [3.06, 2.97, 45.1], [4.62, 7.26, 43.58], [1.49, 10.29, 43.58], [4.62, 1.46, 43.58], [1.49, 4.48, 43.58], [3.06, 8.78, 42.16], [3.06, 2.97, 42.16], [4.62, 10.28, 40.73], [1.49, 7.27, 40.74], [4.62, 4.47, 40.73], [1.49, 1.47, 40.74], [3.05, 0.07, 39.22], [0.02, 8.77, 39.21], [3.06, 8.78, 39.21], [3.05, 5.87, 39.22], [0.02, 2.97, 39.21], [3.06, 2.97, 39.21], [4.62, 7.26, 37.69], [1.49, 10.29, 37.69], [4.62, 1.46, 37.69], [1.49, 4.48, 37.69], [3.06, 8.78, 36.27], [3.06, 2.97, 36.27], [4.62, 10.27, 34.85], [1.5, 7.27, 34.85], [4.62, 4.48, 34.87], [1.5, 1.45, 34.87], [3.0, 0.03, 33.33], [0.04, 8.78, 33.31], [3.07, 8.77, 33.3], [3.09, 5.87, 33.32], [0.03, 2.97, 33.37], [3.06, 2.97, 33.36], [4.64, 7.27, 31.81], [1.53, 10.22, 31.76], [4.66, 1.41, 31.88], [1.47, 4.5, 31.84], [3.07, 2.96, 30.69]], "relaxed_positions_A": [[1.52, 1.22, 6.91], [1.52, 4.52, 6.93], [6.08, 5.78, 7.19], [1.52, 2.87, 7.79], [6.08, 2.85, 8.85], [6.08, 11.61, 9.08], [1.52, 5.77, 10.09], [3.04, 2.96, 10.8], [1.52, 4.15, 10.93], [1.52, 1.57, 11.0], [0.0, 2.75, 12.82], [3.04, 0.14, 12.91], [1.52, 1.35, 12.99], [0.0, 4.34, 13.8], [1.52, 4.3, 14.84], [1.52, 1.48, 14.92], [0.0, 1.44, 15.96], [1.52, 4.43, 16.77], [0.0, 5.64, 16.85], [0.0, 3.03, 16.93], [1.52, 4.21, 18.76], [1.52, 1.6, 18.85], [0.0, 2.81, 18.93], [1.52, 5.8, 19.74], [0.0, 5.76, 20.78], [0.0, 2.94, 20.86], [1.52, 2.9, 21.9], [3.04, 0.08, 22.71], [1.52, 1.29, 22.79], [1.52, 4.49, 22.88], [6.08, 5.67, 24.7], [3.04, 3.08, 24.76], [1.52, 4.28, 24.88], [-0.01, 1.47, 25.6], [1.52, 1.45, 26.61], [1.51, 4.37, 26.82], [0.01, 4.37, 27.9], [1.49, 1.41, 28.48], [0.01, 2.7, 28.74], [0.0, 0.18, 28.75], [1.52, 7.03, 6.91], [1.52, 10.33, 6.93], [6.08, 11.58, 7.19], [1.52, 8.67, 7.79], [6.08, 8.66, 8.85], [6.08, 5.8, 9.08], [1.52, 11.58, 10.09], [3.04, 8.76, 10.8], [1.52, 9.96, 10.93], [1.52, 7.38, 11.0], [0.0, 8.56, 12.82], [3.04, 5.95, 12.91], [1.52, 7.16, 12.99], [0.0, 10.15, 13.8], [1.52, 10.11, 14.84], [1.52, 7.29, 14.92], [0.0, 7.25, 15.96], [1.52, 10.24, 16.77], [0.0, 11.45, 16.85], [0.0, 8.84, 16.93], [1.52, 10.01, 18.76], [1.52, 7.41, 18.85], [0.0, 8.62, 18.93], [1.52, 11.61, 19.74], [0.0, 11.56, 20.78], [0.0, 8.75, 20.86], [1.52, 8.71, 21.9], [3.04, 5.89, 22.71], [1.52, 7.1, 22.79], [1.52, 10.3, 22.88], [6.08, 11.47, 24.7], [3.04, 8.88, 24.78], [1.52, 10.08, 24.89], [6.06, 7.27, 25.65], [1.52, 7.23, 26.63], [1.52, 10.2, 26.83], [6.08, 10.14, 27.88], [1.52, 7.27, 28.53], [0.02, 8.52, 28.76], [0.02, 6.0, 28.78], [4.56, 1.22, 6.91], [4.56, 4.52, 6.93], [3.04, 5.78, 7.19], [4.56, 2.87, 7.79], [3.04, 2.85, 8.85], [3.04, 11.61, 9.08], [4.56, 5.77, 10.09], [6.08, 2.96, 10.8], [4.56, 4.15, 10.93], [4.56, 1.57, 11.0], [3.04, 2.75, 12.82], [6.08, 0.14, 12.91], [4.56, 1.35, 12.99], [3.04, 4.34, 13.8], [4.56, 4.3, 14.84], [4.56, 1.48, 14.92], [3.04, 1.44, 15.96], [4.56, 4.43, 16.77], [3.04, 5.64, 16.85], [3.04, 3.03, 16.93], [4.56, 4.21, 18.76], [4.56, 1.6, 18.85], [3.04, 2.81, 18.93], [4.56, 5.8, 19.74], [3.04, 5.76, 20.78], [3.04, 2.94, 20.86], [4.56, 2.9, 21.9], [6.08, 0.08, 22.71], [4.56, 1.29, 22.79], [4.56, 4.49, 22.88], [3.04, 5.67, 24.7], [-0.0, 3.08, 24.75], [4.56, 4.28, 24.88], [3.05, 1.47, 25.6], [4.56, 1.45, 26.64], [4.57, 4.37, 26.83], [3.04, 4.43, 27.84], [4.59, 1.42, 28.54], [3.03, 2.76, 28.74], [3.03, 0.23, 28.74], [4.56, 7.03, 6.91], [4.56, 10.33, 6.93], [3.04, 11.58, 7.19], [4.56, 8.67, 7.79], [3.04, 8.66, 8.85], [3.04, 5.8, 9.08], [4.56, 11.58, 10.09], [6.08, 8.76, 10.8], [4.56, 9.96, 10.93], [4.56, 7.38, 11.0], [3.04, 8.56, 12.82], [6.08, 5.95, 12.91], [4.56, 7.16, 12.99], [3.04, 10.15, 13.8], [4.56, 10.11, 14.84], [4.56, 7.29, 14.92], [3.04, 7.25, 15.96], [4.56, 10.24, 16.77], [3.04, 11.45, 16.85], [3.04, 8.84, 16.93], [4.56, 10.01, 18.76], [4.56, 7.41, 18.85], [3.04, 8.62, 18.93], [4.56, 11.61, 19.74], [3.04, 11.56, 20.78], [3.04, 8.75, 20.86], [4.56, 8.71, 21.9], [6.08, 5.89, 22.71], [4.56, 7.1, 22.79], [4.56, 10.3, 22.88], [3.04, 11.47, 24.69], [6.07, 8.88, 24.79], [4.56, 10.08, 24.89], [3.05, 7.28, 25.65], [4.56, 7.23, 26.69], [4.56, 10.2, 26.84], [3.03, 10.17, 27.89], [4.56, 7.27, 28.64], [3.02, 8.53, 28.73], [3.02, 6.01, 28.79], [3.06, 8.75, 53.54], [4.67, 10.31, 52.47], [1.47, 7.2, 52.47], [4.62, 4.41, 52.51], [1.52, 1.48, 52.52], [3.02, 0.05, 50.97], [0.03, 8.75, 50.95], [3.07, 8.75, 50.92], [3.11, 5.84, 50.97], [0.03, 2.94, 50.96], [3.07, 2.95, 50.99], [4.64, 7.25, 49.43], [1.49, 10.26, 49.42], [4.62, 1.43, 49.44], [1.51, 4.46, 49.44], [3.07, 8.75, 48.02], [3.07, 2.95, 48.02], [4.63, 10.26, 46.59], [1.51, 7.25, 46.6], [4.63, 4.45, 46.59], [1.51, 1.44, 46.6], [3.06, 0.04, 45.08], [0.03, 8.75, 45.07], [3.07, 8.75, 45.07], [3.06, 5.85, 45.08], [0.03, 2.94, 45.07], [3.07, 2.95, 45.07], [4.63, 7.24, 43.55], [1.5, 10.26, 43.55], [4.63, 1.43, 43.55], [1.5, 4.46, 43.55], [3.07, 8.75, 42.13], [3.07, 2.95, 42.13], [4.63, 10.26, 40.71], [1.51, 7.25, 40.71], [4.63, 4.45, 40.71], [1.51, 1.44, 40.71], [3.06, 0.04, 39.19], [0.03, 8.75, 39.18], [3.07, 8.75, 39.18], [3.06, 5.85, 39.19], [0.03, 2.94, 39.18], [3.07, 2.95, 39.18], [4.63, 7.24, 37.67], [1.5, 10.26, 37.66], [4.63, 1.43, 37.67], [1.5, 4.46, 37.66], [3.07, 8.75, 36.25], [3.07, 2.95, 36.25], [4.63, 10.25, 34.81], [1.52, 7.25, 34.8], [4.63, 4.46, 34.84], [1.5, 1.43, 34.85], [3.02, 0.02, 33.31], [0.04, 8.76, 33.27], [3.07, 8.75, 33.26], [3.1, 5.87, 33.29], [0.03, 2.95, 33.35], [3.07, 2.95, 33.34], [4.64, 7.26, 31.74], [1.54, 10.22, 31.73], [4.67, 1.39, 31.85], [1.48, 4.48, 31.82], [3.07, 2.94, 30.68]], "largest_force_eV_per_A": 0.049}, "notes_on_the_results": {"warnings": ["Cu₃TaTe₄'s bare levels, and so the dipole, are those of its partly filled plane, and may be far from a real surface's. So may the line-up, where the crystals hardly bond.", "Alone, the slab of Cu₃TaTe₄ has rearranged, moving an atom of Cu by 4.1 Å. Its bare levels are that slab's, and the work is measured against it.", "The joined cell is the search's own, and wasn't started again from the lower bare film, so it may not be the lowest. A lower one would have a higher work, and could have another line-up and dipole.", "The comparison with measurements had each search's own bare slabs and joined cell, so it doesn't test a work that is found this way."], "why_null": "Values of interface_dipole_eV that aren't known to be sound are left out."}, "run_times": ["structure search with the learned potential PET-MAD and D3 (224 atoms): 642 s on 16 vCPUs (AMD EPYC).", "r²SCAN+rVV10 potentials and edges of a bulk crystal in our DFT code, 2 runs (8 to 10 atoms): 6 to 8 s each on 16 vCPUs (AMD EPYC).", "HSE06 band edges of a bulk crystal in our DFT code, 2 runs (8 to 10 atoms): 10 to 18 s each on 16 vCPUs (AMD EPYC).", "r²SCAN+rVV10 relaxation of a slab in our DFT code, 3 runs (64 to 224 atoms): 47 to 2,447 s each on 16 vCPUs (AMD EPYC, Intel Xeon).", "r²SCAN+rVV10 single point of a slab in our DFT code, 3 runs (64 to 224 atoms): 95 to 601 s each on 16 vCPUs (AMD EPYC, Intel Xeon).", "r²SCAN+rVV10 relaxation of the film that starts from the table's slab in our DFT code (64 atoms): 206 s on 16 vCPUs (Intel Xeon).", "r²SCAN+rVV10 single point of the film that starts from the table's slab in our DFT code (64 atoms): 104 s on 16 vCPUs (Intel Xeon).", "HSE06 band edges of Ga₂O₃, at listed points and over the zone, in our DFT code (10 atoms): 12 s on 16 vCPUs (Intel Xeon).", "HSE06 band edges of Cu₃TaTe₄, at listed points and over the zone, in our DFT code (8 atoms): 28 s on 16 vCPUs (AMD EPYC)."]}